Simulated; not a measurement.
{"series": "The cleavage of diamond-cubic Si on (1 1 0), with H between sites", "what_changes": "the coverage", "about": "These values are gathered from the members' own records, and the series may have further members that aren't given here. A pair of members is compared in the methods that have both. The methods disagree on it if two put it in opposite orders, each by more than any stated margin, and it's otherwise too close to tell if one is within that margin. Signs are counted likewise. A percentage is null where the mean size is within the margin. Agreement between methods doesn't show that they're right.", "quantities": [{"quantity": "the change in the relaxed work of separation, in eV for each guest", "methods_and_checks": ["The work of separation is the energy to part the crystal at a cut, per unit area, and so is the sum of the two new faces' energies. The rigid one moves the two sides apart with no atom relaxed, and the traction is its slope with the opening. The relaxed work's change for each guest is the guest's energy on the new face less that in the crystal, which is the segregation energy in Rice and Wang's theory of embrittlement. A negative one weakens the crystal. The number of guests is fixed, as in a fast fracture, and every cell is neutral. r²SCAN relaxed a member in VASP 6.6.1 (a patched build), and any other functional is a single point on its structures, strained to its own lattice but for HSE06 and r²SCAN+rVV10. Values of this sort haven't been checked against measurements."], "members": [{"member": "1.19 per nm²", "note": "From either of two starts, a single point for r²SCAN's value kept under half the moments of the state that it repeats, so it may be another magnetic state's. From either of two starts, a single point for PBEsol's value kept under half the moments of the state that it repeats, so it may be another magnetic state's. From either of two starts, a single point for r²SCAN+rVV10's value kept under half the moments of the state that it repeats, so it may be another magnetic state's. Even in the plane's own cell, the clean faces are a reconstruction that the search found, and which may need heat to form. Relaxed as they were cut, their work without spin is 0.48 J/m², or 14%, higher.", "r2SCAN": -2.59, "PBEsol": -2.23, "r2SCAN+rVV10": -2.58, "HSE06": -2.84}, {"member": "2.39 per nm²", "note": "From either of two starts, a single point for PBEsol's value kept under half the moments of the state that it repeats, so it may be another magnetic state's. Even in the plane's own cell, the clean faces are a reconstruction that the search found, and which may need heat to form. Relaxed as they were cut, their work without spin is 0.48 J/m², or 14%, higher.", "r2SCAN": -2.43, "PBEsol": -2.04, "r2SCAN+rVV10": -2.42, "HSE06": -2.57}, {"member": "4.78 per nm²", "note": "Even in the plane's own cell, the clean faces are a reconstruction that the search found, and which may need heat to form. Relaxed as they were cut, their work without spin is 0.48 J/m², or 14%, higher.", "r2SCAN": -2.46, "PBEsol": -1.98, "r2SCAN+rVV10": -2.46, "HSE06": -2.58}], "agreement": {"margin": 0.03, "all methods": {"on_each_member's_sign": {"agree": 3, "disagree": 0}, "on_each_pair's_order": {"agree": 2, "disagree": 1}}, "PBEsol against r2SCAN": {"on_each_member's_sign": {"agree": 3, "disagree": 0}, "on_each_pair's_order": {"agree": 2, "disagree": 0, "too_close_to_tell": 1}, "mean_difference": 0.41, "mean_absolute_difference_as_percent_of_the_mean_size": 16.4, "mean_absolute_difference_in_changes_between_members_as_percent_of_their_mean_size": 75.0}, "r2SCAN+rVV10 against r2SCAN": {"on_each_member's_sign": {"agree": 3, "disagree": 0}, "on_each_pair's_order": {"agree": 2, "disagree": 0, "too_close_to_tell": 1}, "mean_difference": 0.00667, "mean_absolute_difference_as_percent_of_the_mean_size": 0.3, "mean_absolute_difference_in_changes_between_members_as_percent_of_their_mean_size": 6.3}, "HSE06 against r2SCAN": {"on_each_member's_sign": {"agree": 3, "disagree": 0}, "on_each_pair's_order": {"agree": 2, "disagree": 0, "too_close_to_tell": 1}, "mean_difference": -0.17, "mean_absolute_difference_as_percent_of_the_mean_size": 6.8, "mean_absolute_difference_in_changes_between_members_as_percent_of_their_mean_size": 81.3}}}, {"quantity": "the change in the peak of the rigid traction, in per cent", "methods_and_checks": ["The work of separation is the energy to part the crystal at a cut, per unit area, and so is the sum of the two new faces' energies. The rigid one moves the two sides apart with no atom relaxed, and the traction is its slope with the opening. The relaxed work's change for each guest is the guest's energy on the new face less that in the crystal, which is the segregation energy in Rice and Wang's theory of embrittlement. A negative one weakens the crystal. The number of guests is fixed, as in a fast fracture, and every cell is neutral. r²SCAN relaxed a member in VASP 6.6.1 (a patched build), and any other functional is a single point on its structures, strained to its own lattice but for HSE06 and r²SCAN+rVV10. Values of this sort haven't been checked against measurements."], "members": [{"member": "1.19 per nm²", "note": "From either of two starts, a single point for r²SCAN's value kept under half the moments of the state that it repeats, so it may be another magnetic state's. From either of two starts, a single point for PBEsol's value kept under half the moments of the state that it repeats, so it may be another magnetic state's. From either of two starts, a single point for r²SCAN+rVV10's value kept under half the moments of the state that it repeats, so it may be another magnetic state's. Even in the plane's own cell, the clean faces are a reconstruction that the search found, and which may need heat to form. Relaxed as they were cut, their work without spin is 0.48 J/m², or 14%, higher.", "r2SCAN": -10.8, "PBEsol": -9.6, "r2SCAN+rVV10": -10.5}, {"member": "2.39 per nm²", "note": "From either of two starts, a single point for PBEsol's value kept under half the moments of the state that it repeats, so it may be another magnetic state's. Even in the plane's own cell, the clean faces are a reconstruction that the search found, and which may need heat to form. Relaxed as they were cut, their work without spin is 0.48 J/m², or 14%, higher.", "r2SCAN": -21.8, "PBEsol": -19.0, "r2SCAN+rVV10": -21.1}, {"member": "4.78 per nm²", "note": "Even in the plane's own cell, the clean faces are a reconstruction that the search found, and which may need heat to form. Relaxed as they were cut, their work without spin is 0.48 J/m², or 14%, higher.", "r2SCAN": -40.2, "PBEsol": -38.1, "r2SCAN+rVV10": -39.2}], "agreement": {"margin": 1.0, "all methods": {"on_each_member's_sign": {"agree": 3, "disagree": 0}, "on_each_pair's_order": {"agree": 3, "disagree": 0}}, "PBEsol against r2SCAN": {"on_each_member's_sign": {"agree": 3, "disagree": 0}, "on_each_pair's_order": {"agree": 3, "disagree": 0}, "mean_difference": 2.03, "mean_absolute_difference_as_percent_of_the_mean_size": 8.4, "mean_absolute_difference_in_changes_between_members_as_percent_of_their_mean_size": 5.4}, "r2SCAN+rVV10 against r2SCAN": {"on_each_member's_sign": {"agree": 3, "disagree": 0}, "on_each_pair's_order": {"agree": 3, "disagree": 0}, "mean_difference": 0.667, "mean_absolute_difference_as_percent_of_the_mean_size": 2.7, "mean_absolute_difference_in_changes_between_members_as_percent_of_their_mean_size": 2.4}}}]}